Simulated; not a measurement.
{"material": "Fm-3m ZrO₂(111) on P6₃/mmc MoS₂(0001)", "family": "junctions of semiconductors and insulators", "design": {"substrate": "MoS2", "film": "ZrO2 Fm-3m", "fit": 1}, "method": "One abrupt interface between two stoichiometric slabs in vacuum, at 0 K, with the film strained to the substrate. Indices are on the axes of each space group's standard setting. Each crystal was relaxed beforehand in r²SCAN+rVV10 in VASP. The learned potential PET-MAD ranked its faces and endings, and with D3 chose the arrangement, and but for magnetic metals and some other magnets set the film's thinning and inner displacements and each slab's far face, which DFT holds as they are. r²SCAN+rVV10 in our DFT code (PAW, 480 eV, dipole correction) relaxed up to 6 Å on each side of the interface, and the same atoms of each slab alone, for up to three pairs of endings. The values are those of the pair with the highest work of separation less the cost of its two cuts, which is the potential's less what the bare slabs gain in DFT. Band edges are those of the unstrained bulk crystals in HSE06, plus any spin–orbit shift from r²SCAN in VASP, lined up by the atoms' potentials in each slab's middle, and followed to the interface along any field there.", "check_against_measurements": {"summary": "The valence offsets were compared with published measurements on 103 pairs, whatever face was measured, and the conduction offsets on 40, many of them derived from measured gaps. They were 0.91 and 0.93 eV off (root mean square). Half of the valence offsets were within 0.38 eV, but 19 missed by over 1 eV, and the worst by 3.9 eV. Sorted afterwards, those with a face that is said to be made neutral by a partly filled plane, or with a warning of a field, did no better than predicting no change, and those with a gap of over 6 eV were about 1.2 eV off. The work and the dipole are unchecked. About a fifth of the library was added after this comparison: most of its magnets, ordered alloys and semimetals, every crystal of over 24 atoms, and those with Pr, Nd or a noble gas.", "properties": {"valence offset": {"bar": "missed, with a mean error in a change of 0.92 eV, against a bar of 0.35 and 1.76 for predicting no change", "least_change_taken_as_resolved": "0.95 eV"}, "conduction offset": {"bar": "missed, with a mean error in a change of 0.70 eV, against a bar of 0.35 and 1.42 for predicting no change", "least_change_taken_as_resolved": "0.95 eV"}}}, "known_limit": "Our DFT code often warns that a k-mesh, which is shifted off Γ, lacks the crystal's symmetry. For 107 bulk crystals with that warning, the HSE06 gaps were within 0.1 eV of VASP's. Its effect on the slabs is untested.", "warnings": ["Nothing tests how far the two crystals would react in time, or whether this interface could be grown. Other faces, endings or oxygen contents can give very different values."], "substrate": {"formula": "MoS2", "space_group": "P6_3/mmc", "lattice_lengths_A": [3.175, 3.175, 12.402], "face": "(0001)", "cells_in_the_ending": 1, "outer_planes_before_relaxing": "S, Mo at 1.6 Å", "on_the_relaxed_bare_face": "each element's outermost atom lies at a depth of 0.0 Å for S and 1.6 Å for Mo", "hse06_gap_eV": 1.45, "r2scan_rvv10_gap_without_spin_orbit_coupling_eV": 1.01, "spin_orbit_coupling_included": true, "bare_ionisation_energy_eV": 5.73, "bare_electron_affinity_eV": 4.29}, "film": {"formula": "ZrO2", "space_group": "Fm-3m", "lattice_lengths_A": [5.081, 5.081, 5.081], "face": "(111)", "cells_in_the_ending": 1, "outer_planes_before_relaxing": "O, Zr at 0.7 Å, O at 1.5 Å, O at 2.9 Å", "on_the_relaxed_bare_face": "each element's outermost atom lies at a depth of 0.0 Å for O and 0.7 Å for Zr", "note": "The lattice lengths are the unstrained crystal's, and the bare levels the strained film's.", "hse06_gap_eV": 5.0, "r2scan_rvv10_gap_without_spin_orbit_coupling_eV": 3.89, "spin_orbit_coupling_included": true, "bare_ionisation_energy_eV": 7.75, "bare_electron_affinity_eV": 2.75}, "fit": "3 cells of ZrO₂(111) on 4 of MoS₂(0001), with [11-2] along [11-20], in 34.9 Å² and 111 atoms; the film is strained by +2.0% and +2.0% in the plane and −1.9% along its normal", "values": {"valence_offset_eV": -2.04, "conduction_offset_eV": 1.51, "work_of_separation_J_per_m2": 0.36, "shortest_distance_across_A": 3.02, "interface_dipole_eV": -0.02, "alignment": "straddling (type I), with the lower conduction edge in MoS₂ and the higher valence edge in MoS₂"}, "standard_errors": {}, "definitions": {"valence_offset_eV": "The film's valence edge less the substrate's.", "conduction_offset_eV": "The film's conduction edge less the substrate's.", "work_of_separation_J_per_m2": "The energy to part the interface into two relaxed slabs, with the film still strained.", "shortest_distance_across_A": "The shortest distance between an atom of the substrate and one of the film.", "interface_dipole_eV": "How far joining raises the film's levels against the substrate's, from where a common vacuum level puts them."}, "search": ["the learned potential PET-MAD, with D3's dispersion, relaxed 32 placings, and has a work of separation of 0.47 J/m² for this one", "MoS₂ ends, before relaxing and in one cell of its face, in S, Mo at 1.6 Å", "ZrO₂ ends, before relaxing and in one cell of its face, in O, Zr at 0.7 Å, O at 1.5 Å, O at 2.9 Å"], "other_endings": [], "bonding": "shortest distance across 3.02 Å (O–S, the film's atom first); contacts within 1.17 times their covalent radii and 0.7 Å of both atoms' shortest: none", "structure": {"cell_A": [[6.35, 0.0, 0.0], [-3.175, 5.499, 0.0], [0.0, 0.0, 57.6]], "symbols": "S Mo S S Mo S S Mo S S Mo S S Mo S S Mo S S Mo S S Mo S S Mo S S Mo S S Mo S S Mo S S Mo S S Mo S S Mo S S Mo S O Zr O O Zr O O Zr O O Zr O O Zr O O Zr O O Zr O O Zr O O Zr O O Zr O O Zr O O Zr O O Zr O O Zr O O Zr O O Zr O O Zr O O Zr O O Zr O O Zr O O Zr O", "substrate_atoms": 48, "positions_from_the_learned_potential_A": [[1.59, 0.92, 7.29], [-0.0, 1.83, 8.84], [1.59, 0.92, 10.4], [-0.0, 1.83, 13.45], [1.59, 0.92, 15.0], [-0.0, 1.83, 16.56], [1.59, 0.92, 19.65], [-0.0, 1.83, 21.21], [1.59, 0.92, 22.76], [-0.01, 1.81, 25.79], [1.58, 0.9, 27.34], [-0.02, 1.82, 28.89], [-0.0, 3.67, 7.29], [-1.59, 4.58, 8.84], [-0.0, 3.67, 10.4], [-1.59, 4.58, 13.45], [-0.0, 3.67, 15.0], [-1.59, 4.58, 16.56], [-0.0, 3.67, 19.65], [-1.59, 4.58, 21.21], [-0.0, 3.67, 22.76], [-1.59, 4.57, 25.78], [-0.0, 3.65, 27.34], [-1.59, 4.58, 28.9], [4.76, 0.92, 7.29], [3.17, 1.83, 8.84], [4.76, 0.92, 10.4], [3.17, 1.83, 13.45], [4.76, 0.92, 15.0], [3.17, 1.83, 16.56], [4.76, 0.92, 19.65], [3.17, 1.83, 21.21], [4.76, 0.92, 22.76], [3.17, 1.81, 25.79], [4.76, 0.89, 27.34], [3.17, 1.81, 28.9], [3.17, 3.67, 7.29], [1.59, 4.58, 8.84], [3.17, 3.67, 10.4], [1.59, 4.58, 13.45], [3.17, 3.67, 15.0], [1.59, 4.58, 16.56], [3.17, 3.67, 19.65], [1.59, 4.58, 21.21], [3.17, 3.67, 22.76], [1.59, 4.56, 25.79], [3.18, 3.64, 27.34], [1.6, 4.55, 28.89], [2.06, 3.46, 50.31], [3.11, 5.28, 49.56], [1.0, 5.29, 48.85], [3.12, 5.29, 47.45], [0.99, 5.29, 46.73], [2.06, 3.45, 46.04], [1.0, 5.29, 44.56], [2.06, 3.46, 43.86], [3.12, 5.29, 43.15], [2.06, 3.46, 41.69], [3.12, 5.29, 40.98], [1.0, 5.29, 40.28], [3.12, 5.29, 38.81], [1.0, 5.29, 38.1], [2.06, 3.46, 37.4], [0.97, 5.3, 35.92], [2.06, 3.44, 35.23], [3.11, 5.3, 34.61], [2.07, 3.57, 33.1], [3.13, 5.29, 32.5], [0.85, 5.33, 31.66], [-1.11, 5.29, 50.31], [3.11, 1.62, 49.56], [1.0, 1.62, 48.85], [3.12, 1.62, 47.45], [0.99, 1.62, 46.73], [-1.12, 5.29, 46.04], [1.0, 1.62, 44.56], [-1.12, 5.29, 43.86], [3.12, 1.62, 43.15], [-1.12, 5.29, 41.69], [3.12, 1.62, 40.98], [1.0, 1.62, 40.28], [3.12, 1.62, 38.81], [1.0, 1.62, 38.1], [-1.12, 5.29, 37.4], [1.02, 1.64, 35.93], [-1.11, 5.3, 35.24], [3.12, 1.63, 34.44], [-1.22, 5.23, 33.12], [3.12, 1.63, 32.3], [1.1, 1.7, 31.66], [5.24, 1.63, 50.31], [-0.06, 3.45, 49.56], [4.18, 3.46, 48.85], [-0.06, 3.45, 47.45], [4.17, 3.46, 46.73], [5.23, 1.62, 46.04], [4.17, 3.46, 44.56], [5.23, 1.62, 43.86], [-0.06, 3.46, 43.15], [5.23, 1.62, 41.69], [-0.06, 3.46, 40.98], [4.17, 3.46, 40.28], [-0.06, 3.46, 38.81], [4.18, 3.46, 38.1], [5.23, 1.62, 37.4], [4.18, 3.43, 35.92], [5.22, 1.63, 35.23], [-0.06, 3.45, 34.49], [5.32, 1.55, 33.1], [-0.06, 3.46, 32.39], [4.21, 3.34, 31.64]], "relaxed_positions_A": [[1.59, 0.92, 7.29], [-0.0, 1.83, 8.84], [1.59, 0.92, 10.4], [0.0, 1.83, 13.45], [1.59, 0.92, 15.0], [0.0, 1.83, 16.56], [1.59, 0.92, 19.65], [0.0, 1.83, 21.21], [1.59, 0.92, 22.76], [-0.01, 1.81, 25.83], [1.58, 0.9, 27.39], [-0.02, 1.81, 28.93], [-0.0, 3.67, 7.29], [-1.59, 4.58, 8.84], [-0.0, 3.67, 10.4], [-1.59, 4.58, 13.45], [0.0, 3.67, 15.0], [-1.59, 4.58, 16.56], [0.0, 3.67, 19.65], [-1.59, 4.58, 21.21], [0.0, 3.67, 22.76], [-1.59, 4.56, 25.83], [-0.01, 3.64, 27.38], [-1.59, 4.57, 28.94], [4.76, 0.92, 7.29], [3.17, 1.83, 8.84], [4.76, 0.92, 10.4], [3.17, 1.83, 13.45], [4.76, 0.92, 15.0], [3.17, 1.83, 16.56], [4.76, 0.92, 19.65], [3.17, 1.83, 21.21], [4.76, 0.92, 22.76], [3.17, 1.81, 25.83], [4.75, 0.89, 27.38], [3.17, 1.8, 28.95], [3.17, 3.67, 7.29], [1.59, 4.58, 8.84], [3.17, 3.67, 10.4], [1.59, 4.58, 13.45], [3.17, 3.67, 15.0], [1.59, 4.58, 16.56], [3.17, 3.67, 19.65], [1.59, 4.58, 21.21], [3.17, 3.67, 22.76], [1.59, 4.55, 25.83], [3.18, 3.64, 27.38], [1.6, 4.55, 28.93], [2.06, 3.47, 50.4], [3.12, 5.29, 49.65], [1.0, 5.3, 48.94], [3.12, 5.3, 47.54], [1.0, 5.3, 46.83], [2.06, 3.47, 46.13], [1.0, 5.3, 44.65], [2.06, 3.47, 43.95], [3.12, 5.3, 43.24], [2.06, 3.47, 41.78], [3.12, 5.3, 41.07], [1.0, 5.3, 40.37], [3.12, 5.3, 38.9], [1.0, 5.3, 38.19], [2.06, 3.47, 37.49], [0.97, 5.31, 36.02], [2.06, 3.45, 35.31], [3.12, 5.31, 34.7], [2.08, 3.58, 33.2], [3.13, 5.31, 32.6], [0.86, 5.33, 31.76], [-1.11, 5.3, 50.4], [3.12, 1.63, 49.65], [1.0, 1.63, 48.94], [3.12, 1.63, 47.54], [1.0, 1.63, 46.83], [-1.11, 5.3, 46.13], [1.0, 1.63, 44.65], [-1.11, 5.3, 43.95], [3.12, 1.63, 43.24], [-1.11, 5.3, 41.78], [3.12, 1.63, 41.07], [1.0, 1.63, 40.37], [3.12, 1.63, 38.9], [1.0, 1.63, 38.19], [-1.11, 5.3, 37.49], [1.03, 1.65, 36.02], [-1.1, 5.31, 35.32], [3.12, 1.64, 34.53], [-1.22, 5.25, 33.22], [3.12, 1.64, 32.4], [1.09, 1.71, 31.77], [5.24, 1.64, 50.4], [-0.06, 3.46, 49.65], [4.18, 3.47, 48.94], [-0.05, 3.46, 47.54], [4.17, 3.47, 46.83], [5.24, 1.63, 46.13], [4.18, 3.47, 44.65], [5.24, 1.63, 43.95], [-0.06, 3.47, 43.24], [5.24, 1.63, 41.78], [-0.06, 3.47, 41.07], [4.18, 3.47, 40.37], [-0.06, 3.47, 38.9], [4.18, 3.47, 38.19], [5.24, 1.63, 37.49], [4.18, 3.44, 36.01], [5.22, 1.64, 35.32], [-0.05, 3.46, 34.59], [5.32, 1.57, 33.2], [-0.06, 3.47, 32.49], [4.22, 3.35, 31.75]], "largest_force_eV_per_A": 0.048}, "run_times": ["structure search with the learned potential PET-MAD and D3 (111 atoms): 219 s on 16 vCPUs (AMD EPYC).", "r²SCAN+rVV10 potentials and edges of a bulk crystal in our DFT code, 2 runs (3 to 6 atoms): 3 to 5 s each on 16 vCPUs (AMD EPYC, Intel Xeon).", "HSE06 band edges of a bulk crystal in our DFT code, 2 runs (3 to 6 atoms): 6 to 7 s each on 16 vCPUs (AMD EPYC, Intel Xeon).", "r²SCAN+rVV10 relaxation of a slab in our DFT code, 3 runs (48 to 111 atoms): 34 to 521 s each on 16 vCPUs (AMD EPYC, Intel Xeon).", "r²SCAN+rVV10 single point of a slab in our DFT code, 3 runs (48 to 111 atoms): 22 to 131 s each on 16 vCPUs (AMD EPYC)."]}